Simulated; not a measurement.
{"material": "Cmce KO(010) on I4/mmm Ba₃In₂O₆(001)", "family": "junctions of semiconductors and insulators", "design": {"substrate": "Ba3In2O6", "film": "KO", "fit": 1}, "method": "One abrupt interface between two stoichiometric slabs in vacuum, at 0 K, with the film strained to the substrate. Indices are on the axes of each space group's standard setting. Each crystal was relaxed beforehand in r²SCAN+rVV10 in VASP. The learned potential PET-MAD ranked its faces and endings, and with D3 chose the arrangement, and but for magnetic metals and some other magnets set the film's thinning and inner displacements and each slab's far face, which DFT holds as they are. r²SCAN+rVV10 in our DFT code (PAW, 480 eV, dipole correction) relaxed up to 6 Å on each side of the interface, and the same atoms of each slab alone, for up to three pairs of endings. The values are those of the pair with the highest work of separation less the cost of its two cuts, which is the potential's less what the bare slabs gain in DFT. Band edges are those of the unstrained bulk crystals in HSE06, plus any spin–orbit shift from r²SCAN in VASP, lined up by the atoms' potentials in each slab's middle, and followed to the interface along any field there.", "check_against_measurements": {"summary": "The valence offsets were compared with published measurements on 103 pairs, whatever face was measured, and the conduction offsets on 40, many of them derived from measured gaps. They were 0.91 and 0.93 eV off (root mean square). Half of the valence offsets were within 0.38 eV, but 19 missed by over 1 eV, and the worst by 3.9 eV. Sorted afterwards, those with a face that is said to be made neutral by a partly filled plane, or with a warning of a field, did no better than predicting no change, and those with a gap of over 6 eV were about 1.2 eV off. The work and the dipole are unchecked. About a fifth of the library was added after this comparison: most of its magnets, ordered alloys and semimetals, every crystal of over 24 atoms, and those with Pr, Nd or a noble gas.", "properties": {"valence offset": {"bar": "missed, with a mean error in a change of 0.92 eV, against a bar of 0.35 and 1.76 for predicting no change", "least_change_taken_as_resolved": "0.95 eV"}, "conduction offset": {"bar": "missed, with a mean error in a change of 0.70 eV, against a bar of 0.35 and 1.42 for predicting no change", "least_change_taken_as_resolved": "0.95 eV"}}}, "known_limit": "Our DFT code often warns that a k-mesh, which is shifted off Γ, lacks the crystal's symmetry. For 107 bulk crystals with that warning, the HSE06 gaps were within 0.1 eV of VASP's. Its effect on the slabs is untested.", "warnings": ["Nothing tests how far the two crystals would react in time, or whether this interface could be grown. Other faces, endings or oxygen contents can give very different values."], "caution": "Some of these results are doubtful; see the notes after them.", "substrate": {"formula": "Ba3In2O6", "space_group": "I4/mmm", "lattice_lengths_A": [4.193, 4.193, 21.545], "face": "(001)", "cells_in_the_ending": 1, "outer_planes_before_relaxing": "O, Ba at 0.3 Å, In at 2.1 Å, O₂ at 2.5 Å", "on_the_relaxed_bare_face": "each element's outermost atom lies at a depth of 0.0 Å for O, 0.3 Å for Ba and 2.1 Å for In", "hse06_gap_eV": 2.12, "r2scan_rvv10_gap_without_spin_orbit_coupling_eV": 1.33, "spin_orbit_coupling_included": true, "bare_ionisation_energy_eV": 5.05, "bare_electron_affinity_eV": 2.93}, "film": {"formula": "KO", "space_group": "Cmce", "lattice_lengths_A": [6.664, 6.911, 6.423], "face": "(010)", "cells_in_the_ending": 1, "outer_planes_before_relaxing": "K₂, O₂ at 0.5 Å, O₂ at 1.7 Å, K₂ at 2.2 Å", "on_the_relaxed_bare_face": "each element's outermost atom lies at a depth of 0.0 Å for K and 0.2 Å for O", "note": "The lattice lengths are the unstrained crystal's, and the bare levels the strained film's.", "hse06_gap_eV": 4.24, "r2scan_rvv10_gap_without_spin_orbit_coupling_eV": 2.93, "spin_orbit_coupling_included": false, "bare_ionisation_energy_eV": 3.61, "bare_electron_affinity_eV": -0.62}, "fit": "2 cells of KO(010) on 5 of Ba₃In₂O₆(001), with [10-1] along [2-10], in 87.9 Å² and 261 atoms; the film is strained by +3.2% and −0.5% in the plane and −1.5% along its normal", "values": {"valence_offset_eV": 0.34, "conduction_offset_eV": 2.46, "work_of_separation_J_per_m2": 0.69, "shortest_distance_across_A": 2.43, "interface_dipole_eV": -1.1, "alignment": "staggered (type II), with the lower conduction edge in Ba₃In₂O₆ and the higher valence edge in KO"}, "standard_errors": {}, "definitions": {"valence_offset_eV": "The film's valence edge less the substrate's.", "conduction_offset_eV": "The film's conduction edge less the substrate's.", "work_of_separation_J_per_m2": "The energy to part the interface into two relaxed slabs, with the film still strained.", "shortest_distance_across_A": "The shortest distance between an atom of the substrate and one of the film.", "interface_dipole_eV": "How far joining raises the film's levels against the substrate's, from where a common vacuum level puts them."}, "search": ["the learned potential PET-MAD, with D3's dispersion, relaxed 32 placings, and has a work of separation of 0.74 J/m² for this one", "Ba₃In₂O₆ ends, before relaxing and in one cell of its face, in O, Ba at 0.3 Å, In at 2.1 Å, O₂ at 2.5 Å", "KO ends, before relaxing and in one cell of its face, in K₂, O₂ at 0.5 Å, O₂ at 1.7 Å, K₂ at 2.2 Å"], "other_endings": [], "bonding": "shortest distance across 2.43 Å (K–O, the film's atom first); contacts within 1.17 times their covalent radii and 0.7 Å of both atoms' shortest: K–O 5.7 per nm² at 2.43–2.65 Å, O–Ba 4.6 per nm² at 2.59–2.69 Å", "structure": {"cell_A": [[4.193, 8.385, 0.0], [-8.385, 4.193, 0.0], [0.0, 0.0, 64.0]], "symbols": "O Ba In O O Ba O O In Ba O O Ba In O O Ba O O In Ba O O Ba In O O Ba O O In Ba O O Ba In O O Ba O O In Ba O O Ba In O O Ba O O In Ba O O Ba In O O Ba O O In Ba O O Ba In O O Ba O O In Ba O O Ba In O O Ba O O In Ba O O Ba In O O Ba O O In Ba O O Ba In O O Ba O O In Ba O O Ba In O O Ba O O In Ba O O Ba In O O Ba O O In Ba O O Ba In O O Ba O O In Ba O O Ba In O O Ba O O In Ba O O Ba In O O Ba O O In Ba O K K O O O O K K K K O O O O K K K K O O O O K K K K O O O O K K K K O O O O K K K K O O O O K K K K O O O O K K K K O O O O K K K K O O O O K K K K O O O O K K K K O O O O K K K K O O O O K K", "substrate_atoms": 165, "positions_from_the_learned_potential_A": [[-2.1, 6.29, 6.51], [-4.19, 4.19, 6.83], [-2.1, 6.29, 8.57], [-2.1, 4.19, 8.97], [-4.19, 6.29, 8.96], [-4.19, 4.19, 10.78], [-2.1, 4.19, 12.59], [-4.19, 6.29, 12.59], [-2.1, 6.29, 12.98], [-4.19, 4.19, 14.73], [-2.1, 6.29, 15.06], [-4.19, 4.19, 17.27], [-2.1, 6.29, 17.61], [-0.0, 8.39, 19.36], [-4.19, 6.29, 19.75], [-2.1, 4.19, 19.75], [-2.1, 6.29, 21.56], [-4.19, 6.29, 23.36], [-2.1, 4.19, 23.36], [-4.19, 4.19, 23.76], [-2.1, 6.29, 25.5], [-0.0, 8.39, 25.84], [-2.1, 6.29, 28.05], [-4.19, 4.19, 28.38], [-2.1, 6.29, 30.13], [-2.1, 4.19, 30.52], [-4.19, 6.29, 30.52], [-4.18, 4.19, 32.34], [-2.09, 4.18, 34.18], [-4.14, 6.29, 34.16], [-2.03, 6.28, 34.5], [-0.16, 8.6, 36.28], [-1.98, 6.34, 36.57], [-2.1, 10.49, 6.51], [-4.19, 8.38, 6.83], [-2.1, 10.48, 8.57], [-2.1, 8.39, 8.97], [-4.19, 10.48, 8.96], [-4.19, 8.38, 10.78], [-2.1, 8.39, 12.59], [-4.19, 10.48, 12.59], [-2.1, 10.48, 12.98], [-4.19, 8.39, 14.73], [-2.1, 10.48, 15.06], [-4.19, 8.39, 17.27], [-2.1, 10.48, 17.61], [-4.19, 4.19, 19.36], [-4.19, 10.48, 19.75], [-2.1, 8.39, 19.75], [-2.1, 10.48, 21.56], [-4.19, 10.48, 23.36], [-2.1, 8.39, 23.36], [-4.19, 8.39, 23.76], [-2.1, 10.48, 25.5], [-4.19, 4.19, 25.84], [-2.1, 10.48, 28.05], [-4.19, 8.39, 28.38], [-2.1, 10.48, 30.13], [-2.1, 8.39, 30.52], [-4.19, 10.48, 30.52], [-4.2, 8.38, 32.29], [-2.11, 8.43, 34.17], [-4.26, 10.48, 34.14], [-2.13, 10.54, 34.54], [-3.95, 4.27, 36.42], [-2.31, 10.44, 36.62], [-6.29, 6.29, 6.51], [-4.19, 12.58, 6.83], [-6.29, 6.29, 8.57], [-6.29, 4.19, 8.97], [-0.0, 2.1, 8.96], [4.19, 8.38, 10.78], [-6.29, 4.19, 12.59], [-0.0, 2.1, 12.59], [-6.29, 6.29, 12.98], [0.0, 0.0, 14.73], [-6.29, 6.29, 15.06], [-8.39, 4.19, 17.27], [-6.29, 6.29, 17.61], [-4.19, 8.39, 19.36], [-0.0, 2.1, 19.75], [-6.29, 4.19, 19.75], [-6.29, 6.29, 21.56], [-0.0, 2.1, 23.36], [-6.29, 4.19, 23.36], [-8.39, 4.19, 23.76], [-6.29, 6.29, 25.5], [-4.19, 8.39, 25.84], [-6.29, 6.29, 28.05], [0.0, 0.0, 28.38], [-6.29, 6.29, 30.13], [-6.29, 4.19, 30.52], [-0.0, 2.1, 30.52], [4.17, 8.39, 32.33], [-6.3, 4.18, 34.03], [0.02, 2.07, 34.25], [-6.26, 6.22, 34.54], [-4.26, 8.39, 36.02], [-6.12, 6.3, 36.6], [2.09, 6.29, 6.51], [0.0, 4.19, 6.83], [2.1, 6.29, 8.57], [2.1, 4.19, 8.97], [-0.0, 6.29, 8.96], [-0.0, 4.19, 10.78], [2.1, 4.19, 12.59], [-0.0, 6.29, 12.59], [2.1, 6.29, 12.98], [-0.0, 4.19, 14.73], [2.1, 6.29, 15.06], [0.0, 4.19, 17.27], [2.1, 6.29, 17.61], [4.19, 8.39, 19.36], [-0.0, 6.29, 19.75], [2.1, 4.19, 19.75], [2.1, 6.29, 21.56], [-0.0, 6.29, 23.36], [2.1, 4.19, 23.36], [0.0, 4.19, 23.76], [2.1, 6.29, 25.5], [4.19, 8.39, 25.84], [2.1, 6.29, 28.05], [-0.0, 4.19, 28.38], [2.1, 6.29, 30.13], [2.1, 4.19, 30.52], [-0.0, 6.29, 30.52], [0.0, 4.16, 32.34], [-6.27, 8.34, 34.15], [-0.0, 6.31, 33.94], [2.01, 6.28, 34.51], [4.07, 8.22, 36.33], [2.08, 6.13, 36.58], [-2.1, 2.1, 6.51], [0.0, 8.38, 6.83], [-2.1, 2.1, 8.57], [2.1, 8.39, 8.97], [-0.0, 10.48, 8.96], [-0.0, 8.38, 10.78], [2.1, 8.39, 12.59], [0.0, 10.48, 12.59], [-2.1, 2.1, 12.98], [-0.0, 8.39, 14.73], [-2.1, 2.1, 15.06], [0.0, 8.39, 17.27], [-2.1, 2.1, 17.61], [-0.0, 4.19, 19.36], [0.0, 10.48, 19.75], [2.1, 8.39, 19.75], [-2.1, 2.1, 21.56], [0.0, 10.48, 23.36], [2.1, 8.39, 23.36], [0.0, 8.39, 23.76], [-2.1, 2.1, 25.5], [-0.0, 4.19, 25.84], [-2.1, 2.1, 28.05], [-0.0, 8.39, 28.38], [-2.1, 2.1, 30.13], [2.1, 8.39, 30.52], [0.0, 10.48, 30.52], [0.0, 8.42, 32.32], [2.07, 8.4, 34.25], [-4.2, 2.12, 34.31], [-2.07, 2.11, 34.6], [0.17, 4.01, 36.5], [-2.07, 2.15, 36.68], [-3.9, 10.69, 57.49], [-0.37, 10.6, 57.49], [-1.99, 1.8, 57.29], [-6.28, 4.19, 57.29], [-4.55, 8.65, 55.97], [-6.31, 3.46, 55.97], [-5.15, 6.0, 55.72], [0.0, 1.02, 55.73], [-4.26, 2.98, 54.28], [-3.18, 10.25, 54.3], [1.17, 2.55, 53.94], [2.99, 7.56, 53.94], [-1.21, 9.64, 52.7], [3.3, 6.76, 52.7], [-0.0, 0.86, 52.25], [-5.24, 6.1, 52.24], [-3.15, 10.3, 50.99], [-4.19, 2.96, 51.0], [-1.94, 1.52, 50.54], [-6.45, 4.4, 50.54], [-4.36, 8.59, 49.29], [-6.13, 3.61, 49.29], [-5.25, 6.1, 48.84], [-0.0, 0.86, 48.84], [-4.19, 2.96, 47.59], [-3.15, 10.3, 47.6], [1.2, 2.57, 47.14], [2.98, 7.55, 47.14], [-1.21, 9.64, 45.89], [3.3, 6.76, 45.89], [-0.0, 0.86, 45.44], [-5.24, 6.1, 45.43], [-3.15, 10.3, 44.18], [-4.19, 2.96, 44.19], [-1.94, 1.52, 43.73], [-6.45, 4.4, 43.73], [-4.39, 8.6, 42.52], [-6.09, 3.61, 42.52], [-5.33, 6.13, 42.15], [0.06, 0.78, 41.89], [-4.4, 2.72, 40.84], [-2.74, 10.32, 39.18], [0.66, 2.9, 40.43], [3.36, 7.36, 40.2], [-0.28, 9.01, 38.96], [3.86, 8.02, 38.95], [-1.7, 1.84, 39.13], [-6.25, 5.58, 38.99], [-1.8, 4.4, 57.49], [1.72, 4.31, 57.49], [-4.08, 8.09, 57.29], [0.01, 6.29, 57.29], [-2.45, 2.36, 55.97], [-0.02, 5.55, 55.97], [1.13, 8.09, 55.72], [-2.1, 7.31, 55.73], [2.03, 5.08, 54.28], [-1.08, 3.97, 54.3], [-0.92, 8.84, 53.94], [-3.29, 5.46, 53.94], [0.89, 3.35, 52.7], [-2.99, 4.66, 52.7], [-2.1, 7.15, 52.25], [1.05, 8.2, 52.24], [-1.05, 4.01, 50.99], [2.09, 5.05, 51.0], [-4.04, 7.81, 50.54], [-0.16, 6.5, 50.54], [-2.26, 2.3, 49.29], [0.16, 5.71, 49.29], [1.04, 8.2, 48.84], [-2.1, 7.15, 48.84], [2.09, 5.06, 47.59], [-1.05, 4.01, 47.6], [-0.89, 8.85, 47.14], [-3.31, 5.45, 47.14], [0.89, 3.35, 45.89], [-2.99, 4.66, 45.89], [-2.1, 7.15, 45.44], [1.05, 8.2, 45.43], [-1.05, 4.01, 44.18], [2.09, 5.05, 44.19], [-4.04, 7.81, 43.73], [-0.16, 6.5, 43.73], [-2.29, 2.27, 42.47], [0.13, 5.71, 42.49], [1.22, 8.11, 42.04], [-2.07, 7.4, 42.11], [2.24, 4.91, 40.83], [-1.4, 4.29, 40.92], [-0.78, 8.49, 40.27], [-3.83, 5.33, 40.33], [0.52, 3.73, 39.19], [-3.57, 4.49, 39.12], [-2.26, 6.78, 38.92], [1.3, 6.9, 38.81]], "relaxed_positions_A": [[-2.1, 6.29, 6.51], [-4.19, 4.19, 6.83], [-2.1, 6.29, 8.57], [-2.1, 4.19, 8.97], [-4.19, 6.29, 8.96], [-4.19, 4.19, 10.78], [-2.1, 4.19, 12.59], [-4.19, 6.29, 12.59], [-2.1, 6.29, 12.98], [-4.19, 4.19, 14.73], [-2.1, 6.29, 15.06], [-4.19, 4.19, 17.27], [-2.1, 6.29, 17.61], [0.0, 8.39, 19.36], [-4.19, 6.29, 19.75], [-2.1, 4.19, 19.75], [-2.1, 6.29, 21.56], [-4.19, 6.29, 23.36], [-2.1, 4.19, 23.36], [-4.19, 4.19, 23.76], [-2.1, 6.29, 25.5], [0.0, 8.39, 25.84], [-2.1, 6.29, 28.05], [-4.19, 4.19, 28.38], [-2.1, 6.29, 30.13], [-2.1, 4.19, 30.52], [-4.19, 6.29, 30.52], [-4.17, 4.19, 32.34], [-2.09, 4.18, 34.15], [-4.15, 6.3, 34.13], [-2.03, 6.28, 34.49], [-0.17, 8.6, 36.29], [-2.02, 6.37, 36.54], [-2.1, 10.49, 6.51], [-4.19, 8.38, 6.83], [-2.1, 10.48, 8.57], [-2.1, 8.39, 8.97], [-4.19, 10.48, 8.96], [-4.19, 8.38, 10.78], [-2.1, 8.39, 12.59], [-4.19, 10.48, 12.59], [-2.1, 10.48, 12.98], [-4.19, 8.39, 14.73], [-2.1, 10.48, 15.06], [-4.19, 8.39, 17.27], [-2.1, 10.48, 17.61], [-4.19, 4.19, 19.36], [-4.19, 10.48, 19.75], [-2.1, 8.39, 19.75], [-2.1, 10.48, 21.56], [-4.19, 10.48, 23.36], [-2.1, 8.39, 23.36], [-4.19, 8.39, 23.76], [-2.1, 10.48, 25.5], [-4.19, 4.19, 25.84], [-2.1, 10.48, 28.05], [-4.19, 8.39, 28.38], [-2.1, 10.48, 30.13], [-2.1, 8.39, 30.52], [-4.19, 10.48, 30.52], [-4.19, 8.38, 32.29], [-2.11, 8.43, 34.14], [-4.25, 10.47, 34.13], [-2.13, 10.54, 34.53], [-3.95, 4.27, 36.43], [-2.32, 10.45, 36.6], [-6.29, 6.29, 6.51], [-4.19, 12.58, 6.83], [-6.29, 6.29, 8.57], [-6.29, 4.19, 8.97], [-0.0, 2.1, 8.96], [4.19, 8.38, 10.78], [-6.29, 4.19, 12.59], [0.0, 2.1, 12.59], [-6.29, 6.29, 12.98], [0.0, 0.0, 14.73], [-6.29, 6.29, 15.06], [-8.39, 4.19, 17.27], [-6.29, 6.29, 17.61], [-4.19, 8.39, 19.36], [0.0, 2.1, 19.75], [-6.29, 4.19, 19.75], [-6.29, 6.29, 21.56], [0.0, 2.1, 23.36], [-6.29, 4.19, 23.36], [-8.39, 4.19, 23.76], [-6.29, 6.29, 25.5], [-4.19, 8.39, 25.84], [-6.29, 6.29, 28.05], [0.0, 0.0, 28.38], [-6.29, 6.29, 30.13], [-6.29, 4.19, 30.52], [0.0, 2.1, 30.52], [4.17, 8.39, 32.33], [-6.3, 4.18, 34.0], [0.02, 2.08, 34.2], [-6.27, 6.22, 34.52], [-4.24, 8.39, 36.03], [-6.14, 6.28, 36.58], [2.09, 6.29, 6.51], [0.0, 4.19, 6.83], [2.1, 6.29, 8.57], [2.1, 4.19, 8.97], [-0.0, 6.29, 8.96], [-0.0, 4.19, 10.78], [2.1, 4.19, 12.59], [0.0, 6.29, 12.59], [2.1, 6.29, 12.98], [0.0, 4.19, 14.73], [2.1, 6.29, 15.06], [0.0, 4.19, 17.27], [2.1, 6.29, 17.61], [4.19, 8.39, 19.36], [0.0, 6.29, 19.75], [2.1, 4.19, 19.75], [2.1, 6.29, 21.56], [0.0, 6.29, 23.36], [2.1, 4.19, 23.36], [0.0, 4.19, 23.76], [2.1, 6.29, 25.5], [4.19, 8.39, 25.84], [2.1, 6.29, 28.05], [0.0, 4.19, 28.38], [2.1, 6.29, 30.13], [2.1, 4.19, 30.52], [0.0, 6.29, 30.52], [0.01, 4.16, 32.34], [-6.27, 8.34, 34.14], [-0.0, 6.31, 33.94], [2.01, 6.28, 34.51], [4.08, 8.22, 36.34], [2.06, 6.13, 36.56], [-2.1, 2.1, 6.51], [0.0, 8.38, 6.83], [-2.1, 2.1, 8.57], [2.1, 8.39, 8.97], [-0.0, 10.48, 8.96], [-0.0, 8.38, 10.78], [2.1, 8.39, 12.59], [0.0, 10.48, 12.59], [-2.1, 2.1, 12.98], [0.0, 8.39, 14.73], [-2.1, 2.1, 15.06], [0.0, 8.39, 17.27], [-2.1, 2.1, 17.61], [0.0, 4.19, 19.36], [0.0, 10.48, 19.75], [2.1, 8.39, 19.75], [-2.1, 2.1, 21.56], [0.0, 10.48, 23.36], [2.1, 8.39, 23.36], [0.0, 8.39, 23.76], [-2.1, 2.1, 25.5], [0.0, 4.19, 25.84], [-2.1, 2.1, 28.05], [0.0, 8.39, 28.38], [-2.1, 2.1, 30.13], [2.1, 8.39, 30.52], [0.0, 10.48, 30.52], [0.0, 8.42, 32.32], [2.07, 8.4, 34.22], [-4.2, 2.11, 34.28], [-2.06, 2.11, 34.59], [0.18, 4.01, 36.51], [-2.04, 2.15, 36.66], [-3.89, 10.69, 57.5], [-0.37, 10.6, 57.5], [-1.98, 1.79, 57.3], [-6.27, 4.19, 57.3], [-4.55, 8.64, 55.98], [-6.3, 3.45, 55.98], [-5.15, 5.99, 55.73], [0.01, 1.01, 55.74], [-4.25, 2.98, 54.29], [-3.17, 10.25, 54.31], [1.18, 2.55, 53.95], [3.0, 7.56, 53.95], [-1.21, 9.64, 52.71], [3.31, 6.76, 52.71], [0.0, 0.86, 52.26], [-5.24, 6.1, 52.25], [-3.14, 10.29, 51.0], [-4.19, 2.96, 51.01], [-1.94, 1.51, 50.55], [-6.44, 4.4, 50.55], [-4.35, 8.59, 49.3], [-6.12, 3.61, 49.3], [-5.24, 6.1, 48.85], [0.0, 0.86, 48.85], [-4.19, 2.96, 47.6], [-3.14, 10.29, 47.61], [1.21, 2.56, 47.15], [2.99, 7.54, 47.15], [-1.21, 9.64, 45.9], [3.31, 6.76, 45.9], [0.0, 0.86, 45.45], [-5.24, 6.1, 45.44], [-3.14, 10.29, 44.19], [-4.19, 2.96, 44.2], [-1.94, 1.51, 43.74], [-6.44, 4.4, 43.74], [-4.39, 8.57, 42.52], [-6.06, 3.62, 42.52], [-5.28, 6.11, 42.16], [0.07, 0.79, 41.91], [-4.4, 2.73, 40.83], [-2.76, 10.3, 39.21], [0.65, 2.88, 40.41], [3.38, 7.36, 40.2], [-0.35, 8.96, 38.91], [3.83, 7.99, 38.9], [-1.7, 1.85, 39.14], [-6.24, 5.59, 38.99], [-1.8, 4.4, 57.5], [1.73, 4.31, 57.5], [-4.08, 8.08, 57.3], [0.02, 6.29, 57.3], [-2.45, 2.35, 55.98], [-0.01, 5.55, 55.98], [1.14, 8.09, 55.73], [-2.09, 7.3, 55.74], [2.04, 5.08, 54.29], [-1.07, 3.96, 54.31], [-0.92, 8.84, 53.95], [-3.29, 5.46, 53.95], [0.89, 3.35, 52.71], [-2.98, 4.66, 52.71], [-2.1, 7.15, 52.26], [1.05, 8.19, 52.25], [-1.04, 4.0, 51.0], [2.1, 5.05, 51.01], [-4.03, 7.8, 50.55], [-0.16, 6.5, 50.55], [-2.25, 2.3, 49.3], [0.16, 5.71, 49.3], [1.05, 8.2, 48.85], [-2.09, 7.15, 48.85], [2.1, 5.05, 47.6], [-1.04, 4.0, 47.61], [-0.89, 8.85, 47.15], [-3.3, 5.45, 47.15], [0.89, 3.35, 45.9], [-2.98, 4.66, 45.9], [-2.1, 7.15, 45.45], [1.05, 8.19, 45.44], [-1.04, 4.0, 44.19], [2.1, 5.05, 44.2], [-4.03, 7.8, 43.74], [-0.16, 6.5, 43.74], [-2.28, 2.27, 42.48], [0.14, 5.71, 42.5], [1.23, 8.1, 42.06], [-2.06, 7.42, 42.13], [2.2, 4.91, 40.87], [-1.4, 4.28, 40.94], [-0.74, 8.49, 40.27], [-3.83, 5.32, 40.3], [0.5, 3.72, 39.16], [-3.57, 4.5, 39.08], [-2.17, 6.73, 38.94], [1.32, 6.92, 38.83]], "largest_force_eV_per_A": 0.029}, "notes_on_the_results": {"warnings": ["The joined cell has rearranged, moving an atom of K in KO by 2.0 Å, and another search could end elsewhere."]}, "run_times": ["structure search with the learned potential PET-MAD and D3 (261 atoms): 957 s on 16 vCPUs (AMD EPYC).", "r²SCAN+rVV10 potentials and edges of a bulk crystal in our DFT code, 2 runs (8 to 11 atoms): 4 to 12 s each on 16 vCPUs (AMD EPYC).", "HSE06 band edges of a bulk crystal in our DFT code, 2 runs (8 to 11 atoms): 7 to 8 s each on 16 vCPUs (AMD EPYC).", "r²SCAN+rVV10 relaxation of a slab in our DFT code, 3 runs (96 to 261 atoms): 124 to 1,727 s each on 16 vCPUs (Intel Xeon).", "r²SCAN+rVV10 single point of a slab in our DFT code, 3 runs (96 to 261 atoms): 24 to 196 s each on 16 vCPUs (AMD EPYC)."]}